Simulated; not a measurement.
{"formula": "Hf2Rh4Pd2B", "space_group": "I4/mmm", "property": "Bader charges", "method": {"name": "r²SCAN, with Bader's analysis of the density", "program": "our DFT code", "known_error": "In our tests on over 100 crystals, our DFT code's and VASP's mean charges of an element differed by 0.01 e in the median, and by about 0.3 e at most, in perchlorates, where our DFT code's match a calculation with all the electrons."}, "notes": ["A Bader charge is not an oxidation state: in a salt it's usually smaller, and in an alloy it also counts how the atoms share the space.", "Our own script averages the atoms' charges, and gives any maximum of the density on a bond between two like atoms of a non-metal or metalloid to those atoms.", "Electrons between the atoms, as in an electride, count as an atom's unless the density has a maximum there.", "The values leave out spin–orbit coupling."], "values": {"mean_charges_e": {"Hf": 1.84, "Rh": -0.68, "Pd": -0.6, "B": 0.24}, "mean_basin_volumes_Å3": {"Hf": 12.5, "Pd": 16.2, "Rh": 16.7, "B": 5.6}}, "structure": {"cell": {"a": 5.716, "c": 7.94}, "sites": [["Hf", "4d", 0, 0.5, 0.25], ["Pd", "4e", 0, 0, 0.261], ["Rh", "8h", 0.2537, 0.2537, 0], ["B", "2a", 0, 0, 0]], "relaxed_in": "r²SCAN", "starting_structure": "a guess, made by putting other elements into a known structure and scaling its cell"}, "ground_state": {"method": "r²SCAN", "program": "our DFT code", "energy_above_hull_meV_per_atom": 12, "magnetic_order": "none"}, "run_times": {"this_property": ["Our DFT code, r²SCAN single point with Bader charges (9 atoms, 9×9×9 k-mesh): 27 s on 4 vCPUs (AMD EPYC)."]}}